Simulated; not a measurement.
{"property": "nucleation of a metal on a surface: a small cluster, flat against heaped", "metal": "Bi", "atoms": 5, "substrate": "Ag(111)", "series": ["Bi clusters on Ag(111), by the number of atoms", "Clusters of 5 atoms on Ag(111), by the metal", "Clusters of 5 Bi atoms, by the substrate"], "slab": "The slab was cut from the bulk crystal, and its lowest 32 atoms are held. Its cell has 64 atoms.", "method": "Plane-wave PAW DFT, with a dipole correction, a 3×3 k-mesh and 0.15 eV of Gaussian smearing, from which the energies are extrapolated to none. r²SCAN+rVV10 (cutoff 450 eV) chose the structures. RPBE (420 eV) and PBEsol (420 eV) relaxed those again wherever they give a value, with no wider search. Each of these has its own lattice constant. In the DFT code each final energy had a search for lower electronic states with collinear spins, which doesn't try every magnetic order. There is no spin–orbit, zero-point or thermal term, and no vibrations were calculated. The free atom is in each method's lowest state, which needn't be the real atom's.", "search": "The learned potentials PET-MAD-S v1.6.0 and PET-OMat-S v1.0.0 (with D3) relaxed 220 random, grown and altered starts, and any that split or came within 4.3 Å of its periodic image was dropped. r²SCAN+rVV10 at 450 eV on a 2×2 k-mesh shifted off Γ began to relax 13 of their low structures, and went on with 5, of which 3 had the full settings. A potential also chose some of the relaxations' steps, but every structure here ends on DFT's own forces (at most 0.06 eV/Å, or 0.08 in the other relaxed methods).", "definitions": "A cluster is heaped if an atom sits on top of others, or stands over 1.2 Å above one and clearly further from the slab, so an upright one counts. Any other is called flat, and can be tilted, puckered or even three-dimensional. Either may be a saddle. One under which a bond of the slab has parted counts apart, as reacted. Reactions, alloying and defects weren't searched for. But for their difference, the energies are of the lower of flat and heaped, and a positive binding is a gain.", "known_errors": "This method missed our own marks against measurements. In r²SCAN+rVV10, dimers' binding on metals had a median error of 47% (0.09 eV; always guessing the measured median gives 34%), too strong in 6 of 14, with the right sign in 10 of 11 changes over 0.1 eV. Lone atoms' binding, nearly all on metals, had a median error of 26% (0.53 eV; always guessing the measured median gives 15%), too strong in 21 of 26, with the right sign in 48 of 62 changes over 0.1 eV. Whether the flat cluster of six is the lower gave the observed wetting in 50 of 59 pairs, and wrongly said 'wets' in 9 and 'does not wet' in 0, while guessing that metals alone are wetted gets 50. No nitride, silica or passivated face was among these. A search of twice the effort from another seed, on 25 random pairs of this sort, ended over 0.1 eV lower for 8 of 129 structures and as much higher for 1 (by at most 1.2 eV, or 11% of that one's binding against free atoms). It found 6 forms that the first hadn't, and missed 3. With a denser mesh (and a metal one layer thicker) or a wider sheet, the binding per atom of 12 clusters of four against free atoms moved by at most 0.09 eV (2%). Heaped less flat moved by at most 0.11 eV (10% of its mean size), but for one case whose new search missed the lowest heap, by 2.0 eV.", "energies_eV": {"heaped less flat, for the whole cluster (positive if flat is lower)": {"r²SCAN+rVV10": 0.94, "RPBE": 0.6, "PBEsol": 0.86}, "binding per atom, against lone adatoms": {"r²SCAN+rVV10": 0.45, "RPBE": 0.41, "PBEsol": 0.44}, "binding of the last atom, against a lone adatom": {"r²SCAN+rVV10": 0.41, "RPBE": 0.33, "PBEsol": 0.37}, "binding per atom, against free atoms": {"r²SCAN+rVV10": 2.88, "RPBE": 2.28, "PBEsol": 3.24}, "binding against two clusters, of 3 and 2 atoms": {"r²SCAN+rVV10": 0.5, "RPBE": 0.32, "PBEsol": 0.41}}, "agreement_on_the_sign": {"heaped less flat, for the whole cluster (positive if flat is lower)": "all 3 methods agree", "binding per atom, against lone adatoms": "all 3 methods agree"}, "structures_in_r²SCAN+rVV10": {"surface_cell_ang": [[11.53, 0.0], [5.77, 9.99]], "flat": {"shape": "planar", "raised_atoms": 0, "distances_between_neighbours_ang": [3.06, 3.06, 3.07, 3.11, 3.11], "each_atom's_nearest_in_the_slab_ang": ["Ag 2.90, Ag 3.02, Ag 3.07", "Ag 2.90, Ag 3.06, Ag 3.06", "Ag 2.90, Ag 3.02, Ag 3.07", "Ag 2.90, Ag 3.06, Ag 3.06", "Ag 2.90, Ag 3.00, Ag 3.01"], "heights_over_the_clean_slab's_highest_atom_but_H_ang": [2.49, 2.49, 2.49, 2.49, 2.41], "largest_move_of_a_slab_atom_but_H_ang": 0.09, "bader_charge_e": 0.41, "atoms'_Hirshfeld_moments_muB": [0.0, 0.0, 0.0, 0.0, 0.0], "moment_of_the_cell_muB": 0.0, "work_function_eV": 3.99, "binding_within_the_cluster_lifted_off_and_frozen_eV": 7.4, "binding_of_that_frozen_cluster_to_the_slab_eV": 7.01, "distance_to_its_periodic_image_ang": 6.3, "atoms_from_its_middle_ang": ["Bi 2.55 -0.30 0.02", "Bi 0.60 -2.66 0.01", "Bi 1.02 2.36 0.02", "Bi -2.00 1.85 0.01", "Bi -2.17 -1.25 -0.06"], "nearest_slab_atoms_ang": ["Ag -0.63 -2.02 -2.53", "Ag -3.54 -2.05 -2.49", "Ag -2.06 0.46 -2.53", "Ag 2.33 3.03 -2.48", "Ag 3.79 0.50 -2.48", "Ag -0.60 3.00 -2.46", "Ag 2.30 -2.02 -2.46", "Ag -3.47 2.99 -2.42", "Ag 0.85 -4.50 -2.42", "Ag 0.88 0.51 -2.43"]}, "heaped": {"shape": "three-dimensional", "raised_atoms": 1, "distances_between_neighbours_ang": [3.01, 3.03, 3.09, 3.1, 3.27, 3.31, 3.31], "each_atom's_nearest_in_the_slab_ang": ["Ag 2.97, Ag 2.98, Ag 2.99", "Ag 2.86, Ag 2.95", "Ag 2.87, Ag 2.91", "Ag 2.93, Ag 2.99, Ag 3.04", "Ag 3.91"], "heights_over_the_clean_slab's_highest_atom_but_H_ang": [2.46, 2.48, 2.47, 2.48, 4.03], "largest_move_of_a_slab_atom_but_H_ang": 0.16, "bader_charge_e": 0.4, "atoms'_Hirshfeld_moments_muB": [0.0, 0.0, 0.0, 0.0, 0.0], "moment_of_the_cell_muB": 0.0, "work_function_eV": 3.96, "binding_within_the_cluster_lifted_off_and_frozen_eV": 7.67, "binding_of_that_frozen_cluster_to_the_slab_eV": 5.79, "distance_to_its_periodic_image_ang": 6.4, "atoms_from_its_middle_ang": ["Bi -0.53 2.26 -0.32", "Bi 1.47 -2.41 -0.30", "Bi -2.86 0.20 -0.31", "Bi 2.30 0.56 -0.30", "Bi -0.38 -0.61 1.24"], "nearest_slab_atoms_ang": ["Ag 0.90 -3.66 -2.81", "Ag -3.38 -1.17 -2.78", "Ag -1.92 1.38 -2.80", "Ag 0.96 1.42 -2.76", "Ag 2.40 -1.11 -2.78", "Ag -0.50 3.94 -2.80", "Ag 3.87 1.39 -2.77", "Ag -0.51 -1.17 -2.63", "Ag -4.82 1.37 -2.76"]}}, "lone_adatom": {"binding_against_the_free_atom_eV": {"r²SCAN+rVV10": 2.43, "RPBE": 1.87, "PBEsol": 2.8}, "in_r²SCAN+rVV10": {"each_atom's_nearest_in_the_slab_ang": ["Ag 2.78, Ag 2.78, Ag 2.78"], "heights_over_the_clean_slab's_highest_atom_but_H_ang": [2.15], "largest_move_of_a_slab_atom_but_H_ang": 0.1, "bader_charge_e": 0.1, "atoms'_Hirshfeld_moments_muB": [0.0], "moment_of_the_cell_muB": 0.0, "work_function_eV": 4.49}}, "free_atom's_unpaired_electrons": {"r²SCAN+rVV10": 3.0, "RPBE": 3.0, "PBEsol": 3.0}, "clean_slab_in_r²SCAN+rVV10": {"work_function_eV": 4.53}, "other_runs": "Those of the lone adatom, the clean slab and the other references are in this pair's record of two atoms, and each smaller cluster's in its own.", "run_times": ["search for a cluster's structures on the learned potential PET-MAD-S v1.6.0 (69 atoms): 857 s on 8 vCPUs (AMD EPYC).", "search for a cluster's structures on the learned potential PET-OMat-S v1.0.0 (69 atoms): 345 s on 8 vCPUs (AMD EPYC).", "r²SCAN+rVV10 points of a first look at a cluster (first steps chosen on PET-MAD-S v1.6.0, corrected to them), in the DFT code, 4 runs (69 atoms): 18 to 20 s each on one H100.", "r²SCAN+rVV10 points of a first look at a cluster (first steps chosen on PET-OMat-S v1.0.0, corrected to them), in the DFT code, 9 runs (69 atoms): 15 to 25 s each on one H100.", "r²SCAN+rVV10 points that relax a cluster (first steps chosen on PET-MAD-S v1.6.0, corrected to them), in the DFT code (69 atoms): 21 s on one H100.", "r²SCAN+rVV10 points that relax a cluster (first steps chosen on PET-OMat-S v1.0.0, corrected to them), in the DFT code (69 atoms): 30 s on one H100.", "r²SCAN+rVV10 points that relax a cluster, with the search for lower states (first steps chosen on PET-MAD-S v1.6.0, corrected to them), in the DFT code (69 atoms): 37 s on one H100.", "r²SCAN+rVV10 points that relax a cluster, with the search for lower states (first steps chosen on PET-OMat-S v1.0.0, corrected to them), in the DFT code, 2 runs (69 atoms): 35 to 37 s each on one H100.", "RPBE points that relax a cluster, with the search for lower states (first steps chosen on PET-MAD-S v1.6.0, corrected to them), in the DFT code (69 atoms): 27 s on one H100.", "PBEsol points that relax a cluster, with the search for lower states (first steps chosen on PET-MAD-S v1.6.0, corrected to them), in the DFT code (69 atoms): 26 s on one H100.", "r²SCAN+rVV10 single points of a cluster lifted off its slab, with the search for lower states, in the DFT code, 2 runs (5 atoms): 10 to 11 s each on one H100.", "RPBE points that relax a cluster, with the search for lower states (first steps chosen on PET-OMat-S v1.0.0, corrected to them), in the DFT code (69 atoms): 29 s on one H100.", "PBEsol points that relax a cluster, with the search for lower states (first steps chosen on PET-OMat-S v1.0.0, corrected to them), in the DFT code (69 atoms): 28 s on one H100."]}